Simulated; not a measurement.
{"film": "amorphous Ga–Zn oxide (Ga:Zn = 1:5)", "defect": "an added O₂ molecule", "method": "Plane-wave PAW DFT in our DFT code, at the one k-point (¼, ¼, ¼) and at the film's own fixed lattice. r²SCAN found the structures, with the middle of a smooth cutoff at 330 eV in the searches and then at 540 eV. HSE06, DD-PBE0 and HISS are single points at those structures, at 510 eV. DD-PBE0 has 1/ε∞ = 0.288 of exact exchange, by the film's calculated ε∞, and HISS is a double range-separated hybrid. An even number of electrons was relaxed without spin, and then tested for a lower magnetic state in r²SCAN, but not in the hybrids. \"HSE06, relaxed\" is no single point, but has each structure converged again in HSE06. At each charge DFT relaxed starting structures about the site. Where a first round of those gave a form of the wanted sort, with an even number of electrons, a learned potential proposed more. The lowest form of that sort was taken, which needn't be the lowest in the cell. Where hops were searched, it then settled, step by step, into any lower minimum that it reaches with its charge kept, either over less than 0.2 eV or, if that minimum is no hop away, by a way no higher than its lowest hop. The film wasn't annealed about it. The two added O stay bonded: as a molecule at 0, a superoxide at −1 and a peroxide at −2. Unlike other even forms, the molecule was relaxed with spin, as a triplet, and has to keep at least 1.4 of its spin of 2 on its own atoms. Two separate added O may lie lower, and so may the charge −4, as two oxide ions. The first starts lay within about 3.5 Å of the chosen O, and were followed wherever they relaxed to. No dispersion correction was added, which would lower a molecule's energy in the film. Its turning and rattling are treated as harmonic vibrations, which is crude in a wide void. A hop moves the defect by over 1.5 Å, or changes which anions are bonded to each other. It keeps its charge all the way, and in r²SCAN has a barrier back of at least 0.15 eV. Ways on which the charge leaves for a band weren't aimed at, and don't count. A hop may only cross the void that it's in, and leaving that can take several times as much, so the lowest doesn't show how mobile it is. It starts beside its cell's widest void, so the barriers to leaving that are probably higher than those between narrower places. Only the triplet's moves to other voids were aimed at, and at most sites only to those in which the molecule has at least 1.6 of its spin. That shuts out narrow voids, and any where it shares its spin with the film's O. A way counts if it keeps 1.4 at every minimum, though it may have less at a saddle. Splitting, or bonding to the film's O as a singlet, may be easier. A hop's barrier is r²SCAN's highest saddle over the start, with no zero-point energy or correction for images. Where it has several, those within 0.1 eV of that one were tested too, and some lower ones, as where its prefactor is large. Its rate adds the waiting time over any of them that lengthens the wait by a quarter or more in some method. An untested one may still be the slowest. A rate is along that one way, and counts no time in any minimum but the start. A hop's end may fall further. A single hop may be undone, so these aren't the activation energies of diffusion. Rates are from harmonic transition-state theory with quantum modes and no thermal expansion, times Skodje and Truhlar's tunnelling factor for a parabolic barrier. A prefactor is one saddle's rate divided by exp(−barrier/kT), so it includes the zero-point energy, which the barrier leaves out. Every method's rate has r²SCAN's prefactor, in which any other mode within 15 cm⁻¹ of zero counts as 15. A hop is a site's lowest of its sort in r²SCAN, even where the defect would sooner ionise. A site has no value where none of that sort was converged, and may have none where its search suggests a lower one, so those that have one needn't be typical. Nor has it one in a method in which the hop is shallow, with a filled level at its start or a counted saddle over the conduction edge or within 0.3 eV of it. Of a site's hops that end with the same sort of bonds among anions, only the lowest counts, and none does where a lower way was left unjoined. Two sites that lead to one form and hop count once. Each quantity is over the sites that have it in all the methods shown, if there are at least four, and a method that lacks over a fifth of its sites isn't shown. Any groups are by the metals about the defect's anion at the start.", "film's_making": "The film is modelled by 7 cubic, periodic and stoichiometric cells of 150 atoms, with no surface and no hydrogen of their own. A learned potential cooled each from a melt, at 30 K/ps from 1,900 to 700 K, at no pressure. Most compositions were cooled more slowly, but those like this one then tend to crystallise. 1 more of this film's cells was dropped for beginning to crystallise. r²SCAN relaxed the cells to zero pressure, though a cube keeps a shear stress of about 1 GPa, and aged them: it put a vacancy (neutral, and +2) or a proton at each O, or a hydride beside each metal atom, relaxed, undid that and relaxed again, and kept any form that was over 0.04 eV lower with no O–O or metal–metal bond. A wider search can still find lower ones. A sputtered or ALD film isn't made so, and its structure may differ.", "known_errors": {"hops": "At 14 sites of seven such defects in two compositions, r²SCAN's search was repeated with about twice the starts and paths. Two, of F and Cl in an O's place, found lower starts and hadn't ended. Of the others' 14 lowest barriers, eight stayed within 0.05 eV, and six fell, by 3 to 23%, so a lower hop is often missed. Converged again in cells four times as large, in r²SCAN at the lower cutoff, 13 barriers moved by 0.06 eV (root mean square; 4% of their mean), and one of them by about 20%. Another, which moves 26 atoms, didn't converge there. At the same structures, 94 r²SCAN barriers, none of them O₂'s, differed in VASP by 0.05 eV (root mean square; 4% of their mean), and the oxide ion's by 9%. Against the RPA at the same structures, 131 barriers of F, Cl, N₂ and the oxide ion differed by 8% in r²SCAN, 4% in HSE06, 5% in DD-PBE0 and 14% in HISS (root mean squares, over their mean of 1.3 eV). These defects' prefactors weren't tested, and nor was the harmonic approximation."}, "lab_check": {"hops": "We know of no measured barrier or rate that is surely this defect's, so these values are unchecked."}, "density_g/cm³": 5.27, "sites": "7 in 7 cells, each an O that was chosen beside its cell's widest void", "sites_at_which_a_hop_was_found,_by_charge": {"0": 7}, "the barrier of the lowest hop found at charge 0 (O₂ moves to another place), in eV": {"sites": 6, "mean": {"r²SCAN": 1.59, "HSE06": 1.73, "DD-PBE0": 1.75, "HISS": 1.85, "HSE06, relaxed": 1.71}, "standard_deviation": {"r²SCAN": 0.38, "HSE06": 0.48, "DD-PBE0": 0.49, "HISS": 0.54, "HSE06, relaxed": 0.45}, "least": {"r²SCAN": 1.06, "HSE06": 1.03, "DD-PBE0": 1.03, "HISS": 1.03, "HSE06, relaxed": 1.06}, "most": {"r²SCAN": 2.13, "HSE06": 2.29, "DD-PBE0": 2.33, "HISS": 2.48, "HSE06, relaxed": 2.27}, "note": "At 6 of them, in some method and with electrons at the conduction edge, the defect may sooner change its charge."}, "log10 of the rate per second of the lowest hop found at charge 0 (O₂ moves to another place), at 100 °C": {"sites": 6, "mean": {"r²SCAN": -8.7, "HSE06": -10.5, "DD-PBE0": -10.9, "HISS": -12.2, "HSE06, relaxed": -10.3}, "standard_deviation": {"r²SCAN": 5.8, "HSE06": 7.1, "DD-PBE0": 7.3, "HISS": 7.8, "HSE06, relaxed": 6.7}}, "log10 of the rate per second of the lowest hop found at charge 0 (O₂ moves to another place), at 250 °C": {"sites": 6, "mean": {"r²SCAN": -2.6, "HSE06": -3.9, "DD-PBE0": -4.1, "HISS": -5.1, "HSE06, relaxed": -3.7}, "standard_deviation": {"r²SCAN": 4.3, "HSE06": 5.3, "DD-PBE0": 5.4, "HISS": 5.8, "HSE06, relaxed": 5.0}}, "log10 of the rate per second of the lowest hop found at charge 0 (O₂ moves to another place), at 400 °C": {"sites": 6, "mean": {"r²SCAN": 0.8, "HSE06": -0.2, "DD-PBE0": -0.4, "HISS": -1.2, "HSE06, relaxed": -0.1}, "standard_deviation": {"r²SCAN": 3.6, "HSE06": 4.3, "DD-PBE0": 4.4, "HISS": 4.6, "HSE06, relaxed": 4.1}}}